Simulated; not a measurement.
{"material": "P6₃/mmc K₃Sb(0001) on 4H SiC(0001)A", "family": "junctions of semiconductors and insulators", "design": {"substrate": "SiC 4H", "film": "K3Sb", "fit": 1}, "method": "One abrupt interface between two stoichiometric slabs in vacuum, at 0 K, with the film strained to the substrate. Indices are on the axes of each space group's standard setting. Each crystal was relaxed beforehand in r²SCAN+rVV10 in VASP. The learned potential PET-MAD ranked its faces and endings, and with D3 chose the arrangement, and but for magnetic metals and some other magnets set the film's thinning and inner displacements and each slab's far face, which DFT holds as they are. r²SCAN+rVV10 in our DFT code (PAW, 480 eV, dipole correction) relaxed up to 6 Å on each side of the interface, and the same atoms of each slab alone, for up to three pairs of endings. The values are those of the pair whose joined cell has the lowest energy in that DFT, once their unlike far faces are allowed for. The joined cells have the same atoms, and what one far face costs more than another is taken from single points of the same method, on slabs as wide as one repeat of the ending, which have those far faces, as the potential relaxed them, under the same top. Band edges are those of the unstrained bulk crystals in HSE06, plus any spin–orbit shift, lined up by the atoms' potentials in each slab's middle, and followed to the interface along any field there. The spin–orbit shifts of K₃Sb are from r²SCAN in VASP.", "check_against_measurements": {"summary": "The valence offsets were compared with published measurements on 103 pairs, whatever face was measured, and the conduction offsets on 40, many of them derived from measured gaps. They were 0.91 and 0.93 eV off (root mean square). Half of the valence offsets were within 0.38 eV, but 19 missed by over 1 eV, and the worst by 3.9 eV. Sorted afterwards, those with a face that is said to be made neutral by a partly filled plane, or with a warning of a field, did no better than predicting no change, and those with a gap of over 6 eV were about 1.2 eV off. The work and the dipole are unchecked. About a fifth of the library was added after this comparison: most of its magnets, ordered alloys and semimetals, every crystal of over 24 atoms, and those with Pr, Nd or a noble gas.", "properties": {"valence offset": {"bar": "missed, with a mean error in a change of 0.92 eV, against a bar of 0.35 and 1.76 for predicting no change", "least_change_taken_as_resolved": "0.95 eV"}, "conduction offset": {"bar": "missed, with a mean error in a change of 0.70 eV, against a bar of 0.35 and 1.42 for predicting no change", "least_change_taken_as_resolved": "0.95 eV"}}}, "warnings": ["Nothing tests how far the two crystals would react in time, or whether this interface could be grown. Other faces, endings or oxygen contents can give very different values."], "caution": "Some of these results are doubtful; see the notes after them.", "substrate": {"formula": "SiC", "space_group": "P6_3mc (4H)", "lattice_lengths_A": [3.074, 3.074, 10.063], "face": "(0001)A", "cells_in_the_ending": 4, "outer_planes_before_relaxing": "C, Si₄ at 1.9 Å, C₄ at 2.5 Å", "on_the_relaxed_bare_face": "each element's outermost atom lies at a depth of 0.0 Å for C and 1.1 Å for Si", "hse06_gap_eV": 3.14, "r2scan_rvv10_gap_without_spin_orbit_coupling_eV": 2.57, "spin_orbit_coupling_included": false, "bare_ionisation_energy_eV": 7.45, "bare_electron_affinity_eV": 4.31}, "film": {"formula": "K3Sb", "space_group": "P6_3/mmc", "lattice_lengths_A": [6.03, 6.03, 10.693], "face": "(0001)", "cells_in_the_ending": 1, "outer_planes_before_relaxing": "K, KSb at 1.8 Å", "on_the_relaxed_bare_face": "each element's outermost atom lies at a depth of 0.0 Å for K and 1.7 Å for Sb", "note": "The lattice lengths are the unstrained crystal's, and the bare levels the strained film's.", "hse06_gap_eV": 0.87, "r2scan_rvv10_gap_without_spin_orbit_coupling_eV": 0.79, "spin_orbit_coupling_included": true, "bare_ionisation_energy_eV": 2.68, "bare_electron_affinity_eV": 1.81}, "fit": "1 cell of K₃Sb(0001) on 4 of SiC(0001)A, with [2-1-10] along [11-20], in 32.7 Å² and 100 atoms; the film is strained by +1.9% and +1.9% in the plane and −0.4% along its normal", "values": {"valence_offset_eV": 0.22, "conduction_offset_eV": -2.05, "work_of_separation_J_per_m2": 0.9, "shortest_distance_across_A": 2.32, "interface_dipole_eV": -4.56, "alignment": "straddling (type I), with the lower conduction edge in K₃Sb and the higher valence edge in K₃Sb"}, "standard_errors": {"work_of_separation_J_per_m2": 0.02, "interface_dipole_eV": 0.09}, "definitions": {"valence_offset_eV": "The film's valence edge less the substrate's.", "conduction_offset_eV": "The film's conduction edge less the substrate's.", "work_of_separation_J_per_m2": "The energy to part the interface into two relaxed slabs, with the film still strained.", "shortest_distance_across_A": "The shortest distance between an atom of the substrate and one of the film.", "interface_dipole_eV": "How far joining raises the film's levels against the substrate's, from where a common vacuum level puts them.", "standard_errors": "Rough allowances for tied endings, a field in a slab, charge in r²SCAN's bands or a semimetal's gap on the k-mesh. They aren't statistical, and leave out the method's own error."}, "search": ["the learned potential PET-MAD, with D3's dispersion, relaxed 48 placings of 3 pairs of endings, and has a work of separation of 1.00 J/m² for this one", "SiC(0001)A is made neutral by a partly filled outer plane, and ends, before relaxing and in 4 cells of its face, in C, Si₄ at 1.9 Å, C₄ at 2.5 Å", "K₃Sb ends, before relaxing and in one cell of its face, in K, KSb at 1.8 Å"], "other_endings": ["in the same DFT with SiC ending in another arrangement of the same planes, which ranks 0.01 J/m² behind: valence offset +0.22 eV, conduction offset −2.05 eV, dipole −4.73 eV and work of separation 0.95 J/m², with a bare ionisation energy of 7.63 eV for SiC and Sb–C nearest across (its joined cell's furthest atom, of C, moved 1.84 Å; less sure, for a field in a slab, states deep in a bare slab's gap, a rearranged joined cell and a rearranged bare slab)", "in the same DFT with SiC ending in Si₃, C₄ at 0.6 Å, Si₄ at 2.5 Å, which ranks 0.40 J/m² behind: valence offset +0.24 eV, conduction offset −2.03 eV, dipole −2.26 eV and work of separation 1.20 J/m², with a bare ionisation energy of 5.19 eV for SiC and K–C nearest across (its joined cell's furthest atom, of K, moved 0.74 Å; less sure, for a field in a slab, next to no gap in the joined cell and states deep in a bare slab's gap)", "another pair of endings ties with the first in this ranking, so its values could have come first"], "bonding": "shortest distance across 2.32 Å (Sb–C, the film's atom first); contacts within 1.17 times their covalent radii and 0.7 Å of both atoms' shortest: Sb–C 3.1 per nm² at 2.32 Å, K–C 3.1 per nm² at 2.85 Å, K–Si 12.2 per nm² at 3.11–3.54 Å", "structure": {"cell_A": [[6.148, 0.0, 0.0], [-3.074, 5.324, 0.0], [0.0, 0.0, 64.0]], "symbols": "C C C Si Si Si Si C C C C Si Si Si Si C C C C Si Si Si Si C C C C Si Si Si Si C C C C Si Si Si Si C C C C Si Si Si Si C C C C Si Si Si Si C C C C Si Si Si Si C C C C Si Si Si Si C C C C Si Si Si Si C K K Sb K K K Sb K K K Sb K K K Sb K K K Sb K", "substrate_atoms": 80, "positions_from_the_learned_potential_A": [[3.04, 3.54, 7.01], [1.53, 0.92, 7.01], [0.01, 3.54, 7.02], [-2.9, 5.22, 7.52], [-1.55, 2.84, 7.51], [-0.17, 5.23, 7.51], [1.53, 2.66, 7.44], [6.13, 0.01, 9.42], [4.61, 2.64, 9.42], [3.09, 0.01, 9.42], [1.54, 2.66, 9.43], [1.54, 4.42, 10.03], [3.06, 1.78, 10.03], [-1.54, 4.44, 10.03], [0.01, 1.78, 10.03], [1.54, 4.44, 11.93], [3.07, 1.77, 11.93], [-1.54, 4.44, 11.93], [-0.0, 1.77, 11.93], [0.0, 0.0, 12.55], [-1.54, 2.66, 12.55], [3.07, -0.0, 12.55], [1.54, 2.66, 12.55], [0.0, 0.0, 14.43], [-1.54, 2.66, 14.43], [3.07, -0.0, 14.43], [1.54, 2.66, 14.43], [4.61, 0.89, 15.06], [3.07, 3.55, 15.06], [1.54, 0.89, 15.06], [-0.0, 3.55, 15.06], [4.61, 0.89, 16.96], [3.07, 3.55, 16.96], [1.54, 0.89, 16.96], [-0.0, 3.55, 16.96], [0.0, 0.0, 17.58], [-1.54, 2.66, 17.58], [3.07, -0.0, 17.58], [1.54, 2.66, 17.58], [0.0, 0.0, 19.47], [-1.54, 2.66, 19.47], [3.07, -0.0, 19.47], [1.54, 2.66, 19.47], [1.54, 4.44, 20.1], [3.07, 1.77, 20.1], [-1.54, 4.44, 20.1], [-0.0, 1.77, 20.1], [1.54, 4.44, 21.99], [3.07, 1.77, 21.99], [-1.54, 4.44, 21.99], [-0.0, 1.77, 21.99], [0.0, 0.0, 22.61], [-1.54, 2.66, 22.61], [3.07, -0.0, 22.61], [1.54, 2.66, 22.61], [0.0, 0.0, 24.5], [-1.54, 2.66, 24.5], [3.07, -0.0, 24.5], [1.54, 2.66, 24.5], [4.61, 0.89, 25.13], [3.07, 3.55, 25.13], [1.54, 0.89, 25.13], [-0.0, 3.55, 25.13], [4.62, 0.88, 27.03], [3.07, 3.57, 27.03], [1.52, 0.88, 27.03], [-0.0, 3.55, 27.0], [-0.0, 0.0, 27.71], [-1.54, 2.66, 27.61], [-0.0, 5.32, 27.61], [1.54, 2.66, 27.61], [6.15, 0.0, 29.99], [4.6, 2.65, 29.45], [3.07, 0.02, 29.46], [1.55, 2.65, 29.45], [1.36, 4.34, 30.22], [3.07, 1.79, 30.17], [-1.36, 4.33, 30.22], [-0.0, 1.98, 30.24], [0.0, 3.53, 31.55], [3.07, 5.24, 56.99], [3.08, 1.69, 55.22], [0.01, 3.47, 55.28], [3.06, 5.24, 53.44], [-0.0, 3.46, 51.68], [3.07, 1.69, 49.91], [3.07, 5.24, 49.91], [-0.0, 3.46, 48.13], [3.07, 5.24, 46.36], [3.07, 1.69, 44.58], [-0.0, 3.46, 44.58], [3.07, 5.24, 42.81], [-0.0, 3.46, 41.04], [3.07, 1.69, 39.26], [3.07, 5.24, 39.26], [-0.0, 3.46, 37.48], [3.07, 5.23, 35.87], [3.08, 1.3, 33.48], [0.0, 3.16, 33.83], [3.08, 4.75, 32.8]], "relaxed_positions_A": [[3.04, 3.54, 7.01], [1.53, 0.92, 7.01], [0.01, 3.54, 7.02], [-2.9, 5.22, 7.52], [-1.55, 2.84, 7.51], [-0.17, 5.23, 7.51], [1.53, 2.66, 7.44], [6.13, 0.01, 9.42], [4.61, 2.64, 9.42], [3.09, 0.01, 9.42], [1.54, 2.66, 9.43], [1.54, 4.42, 10.03], [3.06, 1.78, 10.03], [-1.54, 4.44, 10.03], [0.01, 1.78, 10.03], [1.54, 4.44, 11.93], [3.07, 1.77, 11.93], [-1.54, 4.44, 11.93], [0.0, 1.77, 11.93], [0.0, 0.0, 12.55], [-1.54, 2.66, 12.55], [3.07, 0.0, 12.55], [1.54, 2.66, 12.55], [0.0, 0.0, 14.43], [-1.54, 2.66, 14.43], [3.07, 0.0, 14.43], [1.54, 2.66, 14.43], [4.61, 0.89, 15.06], [3.07, 3.55, 15.06], [1.54, 0.89, 15.06], [0.0, 3.55, 15.06], [4.61, 0.89, 16.96], [3.07, 3.55, 16.96], [1.54, 0.89, 16.96], [0.0, 3.55, 16.96], [0.0, 0.0, 17.58], [-1.54, 2.66, 17.58], [3.07, 0.0, 17.58], [1.54, 2.66, 17.58], [0.0, 0.0, 19.47], [-1.54, 2.66, 19.47], [3.07, 0.0, 19.47], [1.54, 2.66, 19.47], [1.54, 4.44, 20.1], [3.07, 1.77, 20.1], [-1.54, 4.44, 20.1], [0.0, 1.77, 20.1], [1.54, 4.44, 21.99], [3.07, 1.77, 21.99], [-1.54, 4.44, 21.99], [0.0, 1.77, 21.99], [0.0, 0.0, 22.61], [-1.54, 2.66, 22.61], [3.07, 0.0, 22.61], [1.54, 2.66, 22.61], [0.0, 0.0, 24.5], [-1.54, 2.66, 24.5], [3.07, 0.0, 24.5], [1.54, 2.66, 24.5], [4.61, 0.89, 25.13], [3.07, 3.55, 25.13], [1.54, 0.89, 25.13], [0.0, 3.55, 25.13], [4.62, 0.88, 27.03], [3.07, 3.56, 27.03], [1.52, 0.88, 27.03], [-0.0, 3.55, 27.0], [0.0, -0.0, 27.71], [-1.54, 2.66, 27.62], [0.0, 5.32, 27.62], [1.54, 2.66, 27.62], [6.15, -0.0, 29.96], [4.6, 2.65, 29.46], [3.07, 0.02, 29.46], [1.55, 2.65, 29.46], [1.36, 4.34, 30.21], [3.07, 1.78, 30.23], [-1.36, 4.34, 30.21], [0.0, 1.97, 30.24], [-0.0, 3.53, 31.57], [3.07, 5.23, 56.95], [3.07, 1.68, 55.17], [0.01, 3.46, 55.24], [3.06, 5.22, 53.39], [-0.0, 3.45, 51.64], [3.07, 1.68, 49.86], [3.07, 5.23, 49.86], [-0.0, 3.45, 48.08], [3.07, 5.23, 46.31], [3.07, 1.68, 44.54], [-0.0, 3.45, 44.54], [3.07, 5.23, 42.76], [-0.0, 3.45, 40.99], [3.07, 1.68, 39.21], [3.07, 5.23, 39.21], [-0.0, 3.45, 37.44], [3.07, 5.22, 35.83], [3.07, 1.37, 33.53], [0.0, 3.23, 33.87], [3.07, 4.81, 32.77]], "largest_force_eV_per_A": 0.034}, "notes_on_the_results": {"warnings": ["The slab of SiC carries a field, by which its levels are put 0.25 eV lower at the interface than in its middle. The values are less sure for that.", "Alone, the slab of SiC has states deep in its gap, as a face that isn't fully reconstructed does. Its bare levels, the dipole and the work may therefore be far from a real surface's, and so may the line-up where the crystals hardly bond.", "The slab of K₃Sb carries a field, by which its levels are put 0.12 eV lower at the interface than in its middle. The values are less sure for that.", "The joined cell has next to no gap in r²SCAN, so the offsets depend on how the states there are filled.", "The joined cell has rearranged, moving an atom of C in SiC by 1.8 Å, and another search could end elsewhere.", "Alone, the slab of SiC has rearranged, moving an atom of C by 1.9 Å. Its bare levels are that slab's, and the work is measured against it.", "The comparison with measurements ranked the pairs of endings by their works of separation less the learned potential's costs of cutting their faces, and wasn't repeated with this ranking."]}, "run_times": ["structure search with the learned potential PET-MAD and D3 (100 atoms): 420 s on 16 vCPUs (AMD EPYC).", "r²SCAN+rVV10 potentials and edges of a bulk crystal in our DFT code, 2 runs (8 atoms): 6 to 9 s each on 16 vCPUs (AMD EPYC).", "HSE06 band edges of a bulk crystal in our DFT code, 2 runs (8 atoms): 6 to 23 s each on 16 vCPUs (AMD EPYC, Intel Xeon).", "r²SCAN+rVV10 relaxation of a slab in our DFT code, 7 runs (20 to 100 atoms): 20 to 809 s each on 16 vCPUs (AMD EPYC, Intel Xeon).", "r²SCAN+rVV10 single point of a slab in our DFT code, 7 runs (20 to 100 atoms): 23 to 132 s each on 16 vCPUs (AMD EPYC).", "r²SCAN+rVV10 single points of two or three slabs that differ in their far faces, for the ranking, in our DFT code, 2 runs (80 to 112 atoms): 136 to 218 s each on 16 vCPUs (Intel Xeon).", "HSE06 band edges of SiC, at listed points and over the zone, in our DFT code (8 atoms): 7 s on 16 vCPUs (AMD EPYC).", "HSE06 band edges of K₃Sb, at listed points and over the zone, in our DFT code (8 atoms): 12 s on 16 vCPUs (Intel Xeon)."]}